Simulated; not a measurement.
{"formula": "Rb3ReF8", "space_group": "P6_3mc", "property": "a calculation that gave no result", "of": {"calculation": "magnetocrystalline anisotropy", "settings": {"functional": "r2SCAN", "self-consistent": false}}, "method": {"name": "magnetocrystalline anisotropy, for the crystal as relaxed in r²SCAN", "program": "dft"}, "notes": ["The remaining notes are on the crystal's structure and ground state.", "With spin–orbit coupling a gap in r²SCAN is usually too narrow, so it needn't be nearer the real one than the gap without.", "The magnetic orders were compared without spin–orbit coupling, which is strong on Re, and can change which is lowest.", "r²SCAN can choose the wrong magnetic order, or give one to a crystal that really has none."], "caution": "The crystal's structure or ground state is in some doubt; see the notes after the results.", "structure": {"cell": {"a": 8.535, "c": 6.55}, "sites": [["Rb", "6c", 0.1559, 0.8441, 0], ["Re", "2b", "1/3", "2/3", 0.4924], ["F", "2a", 0, 0, 0.2551], ["F", "2b", "1/3", "2/3", 0.7895], ["F", "6c", 0.2059, 0.7941, 0.5758], ["F", "6c", 0.4345, 0.5655, 0.3045]], "relaxed_in": "r²SCAN", "starting_structure": "a guess, made by putting other elements into another crystal's structure, and relaxing or resizing it with learned potentials"}, "ground_state": {"method": "r²SCAN", "program": "dft", "energy_above_hull_meV_per_atom": 0, "magnetic_order": "ferromagnetic", "kind_of_order_is_decided_in_this_method": false}, "notes_on_the_results": {"notes": ["The anisotropy is not settled, since the spins' response to spin–orbit coupling could not be solved in second variation. Self-consistent runs, which don't need that response, weren't made.", "The remaining notes are on the crystal's structure and ground state.", "Learned potentials relaxed some other structures of this formula and put them higher, and DFT didn't calculate them, so one may still be lower.", "The magnetic order is undecided, since the lowest states are too close to rank with confidence.", "Without a U, the gap in r²SCAN of a compound with moments on an open d shell can be several times too narrow."]}, "run_times": {"this_calculation": ["r²SCAN single point with force-theorem magnetic anisotropy, stopped by an error (24 atoms, 36 k-points, spin-polarised): 47 s on 16 vCPUs (AMD EPYC).", "r²SCAN single point (24 atoms, 36 k-points, spin-polarised): 51 s on 4 vCPUs (AMD EPYC).", "pymatgen, Ewald sums of magnetic dipoles: 1 s on 4 vCPUs (AMD EPYC).", "Together these used 16 vCPU-minutes."]}}